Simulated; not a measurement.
{"formula": "La4In3Sn", "space_group": "Pmm2", "property": "Bader charges", "method": {"name": "r²SCAN, with Bader's analysis of the density", "program": "our DFT code", "known_error": "In our tests on over 100 crystals, our DFT code's and VASP's mean charges of an element differed by 0.01 e in the median, and by about 0.3 e at most, in perchlorates, where our DFT code's match a calculation with all the electrons."}, "notes": ["Sites are numbered by element in the order of the structure's list, and are given only where an element's atoms differ by 0.05 e or more.", "A Bader charge is not an oxidation state: in a salt it's usually smaller, and in an alloy it also counts how the atoms share the space.", "Our own script averages the atoms' charges, and gives any maximum of the density on a bond between two like atoms of a non-metal or metalloid to those atoms.", "Electrons between the atoms, as in an electride, count as an atom's unless the density has a maximum there.", "The values leave out spin–orbit coupling."], "caution": "The crystal's structure or ground state is in some doubt; see the notes after the results.", "values": {"mean_charges_e": {"La": 1.33, "In": -1.28, "Sn": -1.46}, "charges_of_unlike_sites_e": {"In1": -1.34, "In2": -1.16, "In3": -1.34}, "mean_basin_volumes_Å3": {"La": 27.9, "In": 37.6, "Sn": 39.6}}, "structure": {"cell": {"a": 4.537, "b": 4.817, "c": 12.086}, "sites": [["La", "1a", 0, 0, 0], ["La", "1b", 0, 0.5, 0.4996], ["La", "1c", 0.5, 0, 0.2769], ["La", "1d", 0.5, 0.5, 0.7773], ["In", "1a", 0, 0, 0.7168], ["In", "1b", 0, 0.5, 0.2169], ["In", "1c", 0.5, 0, 0.5613], ["Sn", "1d", 0.5, 0.5, 0.0598]], "relaxed_in": "r²SCAN", "starting_structure": "a guess, made by putting other elements into another crystal's structure, and relaxing or resizing it with learned potentials"}, "ground_state": {"method": "r²SCAN", "program": "our DFT code", "energy_above_hull_meV_per_atom": 16, "magnetic_order": "ferromagnetic", "kind_of_order_is_decided_in_this_method": false}, "notes_on_the_results": {"notes": ["The remaining notes are on the crystal's structure and ground state.", "The magnetic order is undecided, since the lowest states are too close to rank with confidence. DFT often gives a metal weak moments that the real one lacks, so this one's may not be real."]}, "run_times": {"this_property": ["Our DFT code, r²SCAN single point with Bader charges (8 atoms, 320 k-points, spin-polarised): 46 s on 16 vCPUs (AMD EPYC)."]}}